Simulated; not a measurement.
{"formula": "AgSO4", "space_group": "Pnma", "property": "orbital make-up of the electronic states", "method": {"name": "r²SCAN, with Löwdin's projections of the states", "program": "our DFT code", "known_error": "In our tests on 61 crystals, our DFT code and VASP agreed within 0.05 eV on a centre and 1 point on a share nine times in ten, but another choice of orbitals often changes a share by 10 to 60% of itself, and typically moves a centre by 0.1 eV, or by 0.3 for an early metal's d and 0.7 for a metal's p."}, "notes": ["Our DFT code projects the states on free atoms' orbitals, made orthogonal by Löwdin's method, and our own script averages over energy, so counts and shares are approximate.", "A shell's centre is the mean energy of the middle 80% of its filled states, over all its element's atoms, and its marks are the means around their 10% and 90% points. Its count includes its share of the bonds, so a formally empty shell has one too.", "What a shell has below the lowest energy that is counted, as in the 2s bands of N, O and F, is left out, so its count can be short.", "Energies are from the valence-band top, and states are counted down to −12 eV. A shell may have gaps between its marks, so its centre is a mean and needn't be a level. Weight in a distant band can pull a mark far out, and the centre too.", "The shares of the highest filled and the lowest empty state are means over any states that are degenerate with them. Those within 0.3 eV can differ, since a flatter band nearby can outweigh that state.", "The rest of the states lies in shells that aren't named, such as most elements' outer s, or in no orbital, as between the atoms. Most metals' empty p shells aren't projected on, so their neighbours' counts and shares take in part of that weight.", "The remaining notes are on the crystal's structure and ground state.", "r²SCAN can choose the wrong magnetic order, or give one to a crystal that really has none."], "caution": "The crystal's structure or ground state is in some doubt; see the notes after the results.", "values": {"filled_shells": {"Ag 4d": {"electrons_per_atom": 9.4, "centre_eV": -2.52, "lower_mark_eV": -4.9, "upper_mark_eV": -0.9}, "S 3p": {"electrons_per_atom": 1.2, "centre_eV": -6.63, "lower_mark_eV": -7.7, "upper_mark_eV": -3.2}, "O 2p": {"electrons_per_atom": 4.9, "centre_eV": -3.56, "lower_mark_eV": -7.6, "upper_mark_eV": -0.7}}, "shares_within_0.3_eV_of_the_valence_band_top_percent": {"O 2p": 62, "Ag 4d": 35, "the rest": 3}, "shares_within_0.3_eV_of_the_conduction_band_bottom_percent": {"Ag 4d": 49, "O 2p": 45, "S 3p": 1, "the rest": 5}, "shares_of_the_highest_filled_state_percent": {"O 2p": 64, "Ag 4d": 32, "the rest": 3}, "shares_of_the_lowest_empty_state_percent": {"Ag 4d": 53, "O 2p": 41, "S 3p": 1, "the rest": 5}}, "structure": {"cell": {"a": 8.721, "b": 7.282, "c": 5.097}, "sites": [["Ag", "4a", 0, 0, 0], ["S", "4c", 0.189, 0.25, 0.461], ["O", "4c", 0.142, 0.25, 0.7343], ["O", "4c", 0.3654, 0.25, 0.4435], ["O", "8d", 0.1411, 0.0796, 0.3286]], "relaxed_in": "r²SCAN", "starting_structure": "a guess, made by putting other elements into another crystal's structure, and relaxing or resizing it with learned potentials"}, "ground_state": {"method": "r²SCAN", "program": "our DFT code", "energy_above_hull_meV_per_atom": 0, "magnetic_order": "antiferromagnetic"}, "notes_on_the_results": {"notes": ["The remaining notes are on the crystal's structure and ground state.", "Without a U, the gap in r²SCAN of a compound with moments on an open d shell can be several times too narrow."]}, "run_times": {"this_property": ["Our DFT code, r²SCAN single point with density of states (24 atoms, 96 k-points, 616-point k-mesh for the density of states, spin-polarised): 1.8 min on 16 vCPUs (AMD EPYC)."]}}